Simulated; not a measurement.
{"series": "Adsorption of CF4 on bare oxides", "what_changes": "the oxide", "about": "These values are gathered from the members' own records, and the series may have further members that aren't given here. A pair of members is compared in the methods that have both. The methods disagree on it if two put it in opposite orders, each by more than any stated margin, and it's otherwise too close to tell if one is within that margin. Signs are counted likewise. A percentage is null where the mean size is within the margin. Agreement between methods doesn't show that they're right.", "quantities": [{"quantity": "adsorption energy, in eV", "methods_and_checks": ["Plane-wave PAW DFT, with one adsorbate in a periodic slab's cell. A learned potential proposed the poses, r²SCAN+rVV10 relaxed the best, and the other functionals took its lowest structure, which they relaxed again on metals and left as it was elsewhere, so another form may be lower in them. Each value is for the lowest structure found in which the adsorbate stays whole, counted from the clean slab and the free adsorbate, and is negative for binding. A member that reacted in every start, or in effect in its lowest structure, is missing. Reactions weren't searched for and no barrier was calculated, so a member with no remark on a lower product may be only metastable too. Members can also differ in their cell, as each one's coverage shows, and unlike surfaces in their slab's thickness and in how fully they're ended."], "members": [{"member": "bare MgO(100)", "note": "0.7 per nm²; F partly bonded to the surface's Mg at 2.63 Å; its class is unchecked against measurements", "r²SCAN+rVV10": -0.28, "rev-vdW-DF2": -0.15, "RPBE-D3": -0.14, "HSE06-D3": -0.23, "ωB97M-V": -0.26}, {"member": "bare α-Al₂O₃(0001)", "note": "0.7 per nm²; F bonded to the surface's Al at 2.05 Å; its class is unchecked against measurements", "r²SCAN+rVV10": -0.45, "rev-vdW-DF2": -0.31, "RPBE-D3": -0.21, "HSE06-D3": -0.34, "ωB97M-V": -0.42}, {"member": "bare α-quartz SiO₂(0001), closed by siloxane bridges", "note": "0.7 per nm²; no bond to the surface; its class is unchecked against measurements", "r²SCAN+rVV10": -0.21, "rev-vdW-DF2": -0.16, "RPBE-D3": -0.14, "HSE06-D3": -0.16, "ωB97M-V": -0.21}, {"member": "bare anatase TiO₂(101)", "note": "0.9 per nm²; F bonded to the surface's Ti at 2.53 Å; its class is unchecked against measurements", "r²SCAN+rVV10": -0.33, "rev-vdW-DF2": -0.2, "RPBE-D3": -0.12, "HSE06-D3": -0.22, "ωB97M-V": -0.3}, {"member": "bare Cu₂O(111)", "note": "0.8 per nm²; no bond to the surface; counted from a metastable form of the clean slab; its class is unchecked against measurements", "r²SCAN+rVV10": -0.28, "rev-vdW-DF2": -0.14, "RPBE-D3": -0.16, "HSE06-D3": -0.19, "ωB97M-V": -0.24}, {"member": "bare wurtzite ZnO(10-10)", "note": "0.7 per nm²; no bond to the surface; its class is unchecked against measurements", "r²SCAN+rVV10": -0.34, "rev-vdW-DF2": -0.2, "RPBE-D3": -0.15, "HSE06-D3": -0.22, "ωB97M-V": -0.31}, {"member": "bare bixbyite Y₂O₃(111)", "note": "0.5 per nm²; F bonded to the surface's Y at 2.78 Å; its class is unchecked against measurements", "r²SCAN+rVV10": -0.42, "rev-vdW-DF2": -0.28, "RPBE-D3": -0.14, "HSE06-D3": -0.32, "ωB97M-V": -0.4}, {"member": "bare monoclinic ZrO₂(-111)", "note": "0.8 per nm²; F bonded to the surface's Zr at 2.67 Å; its class is unchecked against measurements", "r²SCAN+rVV10": -0.42, "rev-vdW-DF2": -0.26, "RPBE-D3": -0.13, "HSE06-D3": -0.29, "ωB97M-V": -0.41}, {"member": "bare bixbyite In₂O₃(111)", "note": "0.6 per nm²; no bond to the surface; its class is unchecked against measurements", "r²SCAN+rVV10": -0.37, "rev-vdW-DF2": -0.19, "RPBE-D3": -0.12, "HSE06-D3": -0.23, "ωB97M-V": -0.34}, {"member": "bare rutile SnO₂(110)", "note": "0.8 per nm²; no bond to the surface; its class is unchecked against measurements", "r²SCAN+rVV10": -0.47, "rev-vdW-DF2": -0.28, "RPBE-D3": -0.14, "HSE06-D3": -0.32, "ωB97M-V": -0.48}, {"member": "bare hexagonal La₂O₃(0001)", "note": "0.8 per nm²; F bonded to the surface's La at 2.96 Å; its class is unchecked against measurements", "r²SCAN+rVV10": -0.29, "rev-vdW-DF2": -0.18, "RPBE-D3": -0.12, "HSE06-D3": -0.24, "ωB97M-V": -0.27}, {"member": "bare monoclinic HfO₂(-111)", "note": "0.8 per nm²; F bonded to the surface's Hf at 2.62 Å; its class is unchecked against measurements", "r²SCAN+rVV10": -0.43, "rev-vdW-DF2": -0.26, "RPBE-D3": -0.12, "HSE06-D3": -0.28, "ωB97M-V": -0.42}], "agreement": {"margin": 0.05, "all methods": {"on_each_member's_sign": {"agree": 12, "disagree": 0}, "on_each_pair's_order": {"agree": 6, "disagree": 1, "too_close_to_tell": 59}}, "rev-vdW-DF2 against r²SCAN+rVV10": {"on_each_member's_sign": {"agree": 12, "disagree": 0}, "on_each_pair's_order": {"agree": 34, "disagree": 0, "too_close_to_tell": 32}, "mean_difference": 0.14, "mean_absolute_difference_as_percent_of_the_mean_size": 39.2, "mean_absolute_difference_in_changes_between_members_as_percent_of_their_mean_size": 40.7}, "RPBE-D3 against r²SCAN+rVV10": {"on_each_member's_sign": {"agree": 12, "disagree": 0}, "on_each_pair's_order": {"agree": 6, "disagree": 0, "too_close_to_tell": 60}, "mean_difference": 0.217, "mean_absolute_difference_as_percent_of_the_mean_size": 60.6, "mean_absolute_difference_in_changes_between_members_as_percent_of_their_mean_size": 99.8}, "HSE06-D3 against r²SCAN+rVV10": {"on_each_member's_sign": {"agree": 12, "disagree": 0}, "on_each_pair's_order": {"agree": 34, "disagree": 0, "too_close_to_tell": 32}, "mean_difference": 0.104, "mean_absolute_difference_as_percent_of_the_mean_size": 29.1, "mean_absolute_difference_in_changes_between_members_as_percent_of_their_mean_size": 45.2}, "ωB97M-V against r²SCAN+rVV10": {"on_each_member's_sign": {"agree": 12, "disagree": 0}, "on_each_pair's_order": {"agree": 41, "disagree": 0, "too_close_to_tell": 25}, "mean_difference": 0.0192, "mean_absolute_difference_as_percent_of_the_mean_size": 5.8, "mean_absolute_difference_in_changes_between_members_as_percent_of_their_mean_size": 17.1}}}]}